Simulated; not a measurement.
{"reaction": "Ir(MeCp)(cod) + AlCl3 → Ir(cod)Cl + Al(MeCp)Cl2", "what": "Exchange of ligands in the gas: MeCp on Ir changes places with Cl on the Al of AlCl3.", "abbreviations": {"MeCp": "methylcyclopentadienyl, C6H7", "cod": "1,5-cyclooctadiene, C8H12"}, "about": "One reaction of two uncharged molecules in the gas. The first is a precursor for atomic layer or chemical vapour deposition, a fragment of one or the product of its earlier exchanges, and the other a co-reactant, etchant, by-product or radical that it may meet. Such reactions run where doses overlap, and are only analogues of those on a surface. The reaction was listed by rule, so the same pair may react faster in another way, and its molecules may never have been made. Each is taken as a monomer, though some, such as BH3 and many of Al's, dimerise. Formulas show which atoms are joined, and no multiple bonds.", "method": {"program": "PySCF 2.15.1, in Gaussian basis sets with density fitting. Elements beyond Kr have scalar-relativistic core potentials, and lighter ones no relativity.", "search": "The learned potential OrbMol-v2 searched each molecule's shapes, conformers and spins. It sought the path from random guesses with the bonds half made, and by drawing the free molecules together, and followed each saddle down on both sides. Isomers of one complex are taken to interconvert freely.", "structures": "The lowest few forms of each molecule and the lowest path's saddles were relaxed in ωB97X-D3(BJ), in def2-TZVP with def2-SVP on C and H. So were that path's intermediates, and the reactants' complex and the deepest one where the potential binds them by over 34 kJ/mol, in one whole spin. That functional also gave the harmonic vibrations (by finite differences), the dipoles, the Mayer bond orders and the Hirshfeld charges, whose free atoms are spherical, spin-restricted Hartree–Fock ones.", "energies": "Single points on those structures in def2-TZVPD, with no counterpoise correction. ωB97M-V is the main method, and each molecule has the spin that is lowest in it. Open shells are unrestricted, and so is a singlet saddle, pair's complex or molecule with a partly filled d shell, where ωB97X-D3(BJ) finds that lower. Those states were tested for stability only in that functional, from which the others start. The d⁰ molecules of Cr, Ru and Os were tested too, unless a doubt says otherwise, but are taken as open shells only where all four functionals prefer that by 8 kJ/mol or more, since exact exchange favours it. Other singlet molecules are restricted and untested. r²SCAN has no exact exchange, and usually puts barriers too low. Spin–orbit coupling is left out, but for the levels of free O, OH and halogen atoms, which are from separate first-order PBE0 runs in our DFT code.", "thermal_terms": "Ideal gases at 1 bar, of rigid rotors with unscaled harmonic vibrations, each in one conformer. The entropy of modes under about 100 cm⁻¹ is damped by Grimme's formula. All the methods share these terms.", "rates": "Transition-state theory from the free reactants over each saddle, with Eckart's tunnelling. That is in series with their meeting, as hard spheres 5 Å across, and with the products' parting, by detailed balance with such a meeting (or for a single product, with its falling apart at kT/h). They're forward rates, in the limit of high pressure, with any complex in a steady state. An error of 10 kJ/mol changes one eightfold at 300 °C. The shared entropies' error can be tenfold too, and isn't in the spread."}, "known_errors": ["Against measurements on small molecules, ωB97M-V missed three of our five marks. Its reaction enthalpies are off by 7 kJ/mol on average (8%) in 27 cases with no transition metal, which passed, and by 20 (24%) in 14 with one, which missed. Its 16 rates of abstraction are off threefold on average, which passed. Its 12 other rates are off twentyfold, and their changes between like cases by 106%, which missed. The worst are its only two of transition metals: Ti(NMe2)4 with NH3 is ten million times too slow, for no known reason, and Fe(CO)4 with H2, which changes spin, 20,000 times too fast. Its 20 activation energies are off by 7 kJ/mol (42%), which missed. In that order CCSD(T), which lacks that Ti case, is off by 6%, 16%, elevenfold, eightfold and 21%. Four more cases have no calculated rate. Nearly all the rates are of silanes and germanes, and none is of Mo, W, Ru, Rh or Ir, nor of an exchange between centres, a silylation, an addition to an oxo or a transfer of O.", "In 47 random cases with a rate, most of them small, a separate search from other random starts gave one over ten times higher in 1 (2%), by 300,000 times, and over ten times lower in 2.", "DFT refines only the potential's lowest saddle for a stage, unless that fails. "], "molecules": {"Ir(MeCp)(cod)": {"spin": "singlet", "reacting_bonds": ["Ir–C 2.20 Å, order 0.47; summed over that group's 5 donor atoms, 1.95"], "charges_e": ["Ir +0.19"], "dipole_D": 1.23, "symmetry_number": 1}, "AlCl3": {"spin": "singlet", "reacting_bonds": ["Al–Cl 2.07 Å, order 1.27"], "charges_e": ["Al +0.54"], "dipole_D": 0.0, "symmetry_number": 6}, "Ir(cod)Cl": {"spin": "singlet", "reacting_bonds": ["Ir–Cl 2.29 Å, order 0.84"], "charges_e": ["Ir +0.24"], "dipole_D": 4.66, "symmetry_number": 1}, "Al(MeCp)Cl2": {"spin": "singlet", "reacting_bonds": ["Al–C 2.19 Å, order 0.48; summed over that group's 5 donor atoms, 2.15"], "charges_e": ["Al +0.46"], "dipole_D": 4.4, "symmetry_number": 1}}, "reaction_enthalpy_at_298_K_kJ_mol": {"ωB97M-V": 160.3, "PW6B95-D3(BJ)": 139.3, "PBE0-D3(BJ)": 144.0, "r²SCAN-D4": 137.9, "range": "22.4 kJ/mol, 15% of their mean size", "signs": "agree"}, "of_which_zero_point_kJ_mol": -0.9, "reaction_entropy_at_298_K_J_mol_K": 30.1, "ωB97M-V_reaction_free_energy_at_1_bar_kJ_mol": {"100 °C": 149.2, "200 °C": 146.5, "300 °C": 143.8, "400 °C": 141.2}, "paths": [{"whole_spin": "singlet", "tries": 80, "path": "The lowest found. A lower one may exist.", "stages": [{"no_saddle_in_DFT": "The potential has one between the reactants' complex and an intermediate with both the old and the new bonds. DFT converged one from it, but its descents didn't reach those minima.", "electronic_energy_of_the_potentials_saddle_over_the_free_reactants_kJ_mol": {"ωB97M-V": 15.6, "PW6B95-D3(BJ)": 4.2, "PBE0-D3(BJ)": 4.3, "r²SCAN-D4": 0.1, "range": "15.5 kJ/mol, of values near zero", "signs": "too near zero to tell"}}, {"no_saddle_in_DFT": "On the potential the free products can fall together into an intermediate with both the old and the new bonds with no barrier. ωB97X-D3(BJ) single points at 18 places on that approach, from +5 to -197 kJ/mol over those molecules in their lowest spins, rise by 18 kJ/mol, so there may be a barrier of up to about that, but a search from their top found no saddle of this reaction."}], "lowest_complexes_found": [{"what": "the reactants' complex", "enthalpy_over_the_free_reactants_at_298_K_kJ_mol": {"ωB97M-V": -75.6, "PW6B95-D3(BJ)": -79.1, "PBE0-D3(BJ)": -81.8, "r²SCAN-D4": -81.1, "range": "6.2 kJ/mol, 8% of their mean size", "signs": "agree"}, "entropy_at_298_K_J_mol_K": -179.6, "parting": ["Ir–C 2.19 Å, order 0.45; summed over that group's 5 donor atoms, 1.82", "Al–Cl 2.11 Å, order 1.15"], "forming": ["Ir–Cl 5.13 Å, order 0.00", "Al–C 2.17 Å, order 0.44; summed over that group's 5 donor atoms, 0.53"], "charge_on_the_first_reactants_atoms_e": 0.35}, {"what": "an intermediate with both the old and the new bonds", "enthalpy_over_the_free_reactants_at_298_K_kJ_mol": {"ωB97M-V": -20.3, "PW6B95-D3(BJ)": -30.0, "PBE0-D3(BJ)": -32.7, "r²SCAN-D4": -38.7, "range": "18.4 kJ/mol, 60% of their mean size", "signs": "agree"}, "entropy_at_298_K_J_mol_K": -176.5, "parting": ["Ir–C 2.33 Å, order 0.40; summed over that group's 5 donor atoms, 0.68", "Al–Cl 2.21 Å, order 0.80"], "forming": ["Ir–Cl 2.41 Å, order 0.42", "Al–C 2.02 Å, order 0.71; summed over that group's 5 donor atoms, 0.94"], "charge_on_the_first_reactants_atoms_e": 0.19}]}], "rates": {"no_saddle": "The methods enter only by the reaction's free energy, so their agreement says nothing of the rate's error.", "°C": [100, 200, 300, 400], "log10_rate_constant_cm3_per_molecule_and_s": {"ωB97M-V": [-30.6, -25.8, -22.7, -20.5], "PW6B95-D3(BJ)": [-27.6, -23.5, -20.8, -18.9], "PBE0-D3(BJ)": [-28.3, -24.0, -21.2, -19.3], "r²SCAN-D4": [-27.4, -23.3, -20.7, -18.8], "range": [3.2, 2.5, 2.0, 1.7]}, "ωB97M-V_log10_chance_per_collision": [-20.9, -16.2, -13.1, -11.0], "ωB97M-V_limited_at_300_°C_by": "the products' parting, so this is only a ceiling, and the need to line up can make the real rate far lower"}, "doubts": ["Some of these results are doubtful; see the notes after them."], "notes_on_the_results": {"doubts": ["A stage of the singlet path has no saddle in DFT, and its rate takes that stage to be no bottleneck."]}, "run_times": ["search over shapes, conformers and spins, with the learned potential OrbMol-v2 (34 atoms): 148 s on 16 vCPUs (Intel Xeon).", "ωB97X-D3(BJ) relaxations and vibrations, and single points in four functionals, in PySCF (34 atoms): 7,459 s on 16 vCPUs (Intel Xeon).", "search over shapes, conformers and spins, with the learned potential OrbMol-v2, 3 runs (4 to 22 atoms): 13 to 61 s each on 4 vCPUs (AMD EPYC, Intel Xeon).", "ωB97X-D3(BJ) relaxations and vibrations, and single points in four functionals, in PySCF (4 atoms): 68 s on 4 vCPUs (AMD EPYC).", "ωB97X-D3(BJ) relaxations and vibrations, and single points in four functionals, in PySCF, 2 runs (16 to 22 atoms): 974 to 1,727 s each on 8 vCPUs (AMD EPYC).", "search for a reaction's path, with the learned potential OrbMol-v2 (38 atoms): 3,202 s on 16 vCPUs (AMD EPYC).", "a saddle search in PySCF, with no result as it passed its time limit: 60,004 s on 32 vCPUs (AMD EPYC).", "ωB97X-D3(BJ) saddle search and vibrations, and single points in four functionals, in PySCF (38 atoms): 52,436 s on 60 vCPUs (AMD EPYC).", "single points along a path in PySCF, with no result as it passed its time limit: 60,004 s on 32 vCPUs (Intel Xeon).", "ωB97X-D3(BJ) single points along a path, and a saddle search from its top, in PySCF (38 atoms): 38,419 s on 60 vCPUs (AMD EPYC).", "ωB97X-D3(BJ) relaxation of a complex, its vibrations, and single points in four functionals, in PySCF, 2 runs (38 atoms): 8,376 to 10,142 s each on 32 vCPUs (AMD EPYC)."]}